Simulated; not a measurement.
{"series": "Crystals of H and Ni", "what_changes": "the composition, and with it the structure", "about": "These values are gathered from the members' own records, and the series may have further members that aren't given here. A pair of members is compared in the methods that have both. The methods disagree on it if two put it in opposite orders, each by more than any stated margin, and it's otherwise too close to tell if one is within that margin. Signs are counted likewise. A percentage is null where the mean size is within the margin. Agreement between methods doesn't show that they're right.", "quantities": [{"quantity": "the static energy of formation from the elements, in eV an atom", "methods_and_checks": ["Plane-wave PAW DFT, with no Hubbard U or spin–orbit coupling. rev-vdW-DF2 made the structures, and the other functionals are single points on those. Each energy had a search for lower electronic states, and is extrapolated to no smearing. optB88-vdW is close kin to rev-vdW-DF2, so their agreement shows little, and RPBE has no dispersion, which leaves layered and molecular crystals strained or unbound. H is counted from the free molecule. This sort of solid hasn't been checked against measurements here."], "members": [{"member": "NiH in Fm-3m (225)", "rev-vdW-DF2": -0.025, "r²SCAN+rVV10": -0.025, "optB88-vdW": 0.01, "RPBE": 0.045}, {"member": "Ni2H in P-3m1 (164)", "rev-vdW-DF2": 0.008, "r²SCAN+rVV10": 0.029, "optB88-vdW": 0.032, "RPBE": 0.056}], "agreement": {"margin": 0.01, "all methods": {"on_each_member's_sign": {"agree": 0, "disagree": 1, "too_close_to_tell": 1}, "on_each_pair's_order": {"agree": 1, "disagree": 0}}, "r²SCAN+rVV10 against rev-vdW-DF2": {"on_each_member's_sign": {"agree": 1, "disagree": 0, "too_close_to_tell": 1}, "on_each_pair's_order": {"agree": 1, "disagree": 0}, "mean_difference": 0.0105, "mean_absolute_difference_as_percent_of_the_mean_size": 63.6, "mean_absolute_difference_in_changes_between_members_as_percent_of_their_mean_size": 63.6}, "optB88-vdW against rev-vdW-DF2": {"on_each_member's_sign": {"agree": 0, "disagree": 0, "too_close_to_tell": 2}, "on_each_pair's_order": {"agree": 1, "disagree": 0}, "mean_difference": 0.0295, "mean_absolute_difference_as_percent_of_the_mean_size": 178.8, "mean_absolute_difference_in_changes_between_members_as_percent_of_their_mean_size": 33.3}, "RPBE against rev-vdW-DF2": {"on_each_member's_sign": {"agree": 0, "disagree": 1, "too_close_to_tell": 1}, "on_each_pair's_order": {"agree": 1, "disagree": 0}, "mean_difference": 0.059, "mean_absolute_difference_as_percent_of_the_mean_size": 357.6, "mean_absolute_difference_in_changes_between_members_as_percent_of_their_mean_size": 66.7}}}]}